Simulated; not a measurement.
{"formula": "Rb3Al2As3", "space_group": "P2_1/m", "property": "Bader charges", "method": {"name": "r²SCAN+rVV10, with Bader's analysis of the density", "program": "our DFT code", "known_error": "In our tests on over 100 crystals, our DFT code's and VASP's mean charges of an element differed by 0.01 e in the median, and by about 0.3 e at most, in perchlorates, where our DFT code's match a calculation with all the electrons."}, "notes": ["Sites are numbered by element in the order of the structure's list, and are given only where an element's atoms differ by 0.05 e or more.", "A Bader charge is not an oxidation state: in a salt it's usually smaller, and in an alloy it also counts how the atoms share the space.", "Our own script averages the atoms' charges, and gives any maximum of the density on a bond between two like atoms of a non-metal or metalloid to those atoms.", "The remaining notes are on the crystal's structure and ground state.", "The gap in r²SCAN+rVV10 is typically 20 to 30% too narrow, by our tests."], "structure": {"cell": {"a": 7.77, "b": 5.963, "c": 10.647, "beta": 109.86}, "sites": [["Rb", "2e", 0.0285, 0.25, 0.1466], ["Rb", "2e", 0.3569, 0.25, 0.9383], ["Rb", "2e", 0.9592, 0.25, 0.5905], ["Al", "4f", 0.485, 0.0003, 0.3462], ["As", "2e", 0.3174, 0.25, 0.4645], ["As", "2e", 0.6724, 0.25, 0.2641], ["As", "2e", 0.7279, 0.25, 0.8187]], "relaxed_in": "r²SCAN+rVV10", "starting_structure": "a guess, made by putting other elements into another crystal's structure, and relaxing or resizing it with learned potentials"}, "values": {"mean_charges_e": {"Rb": 0.75, "Al": 2.0, "As": -2.08}, "charges_of_unlike_sites_e": {"As1": -2.17, "As2": -2.03, "As3": -2.04}, "mean_basin_volumes_Å3": {"Rb": 29.0, "Al": 7.7, "As": 43.2}}, "ground_state": {"method": "r²SCAN+rVV10", "program": "our DFT code", "energy_above_hull_meV_per_atom": 0, "magnetic_order": "none"}, "run_times": {"this_property": ["Our DFT code, r²SCAN+rVV10 single point with Bader charges (16 atoms, 96 k-points): 20 s on 16 vCPUs (Intel Xeon)."]}}